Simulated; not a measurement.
{"material": "F-43m AlSb(110) on Fd-3m Gd₂Sn₂O₇(110)", "family": "junctions of semiconductors and insulators", "design": {"substrate": "Gd2Sn2O7", "film": "AlSb", "fit": 1}, "method": "One abrupt interface between two stoichiometric slabs in vacuum, at 0 K, with the film strained to the substrate. Indices are on the axes of each space group's standard setting. Each crystal was relaxed beforehand in r²SCAN+rVV10 in VASP. The learned potential PET-MAD ranked its faces and endings, and with D3 chose the arrangement, and but for magnetic metals and some other magnets set the film's thinning and inner displacements and each slab's far face, which DFT holds as they are. r²SCAN+rVV10 in our DFT code (PAW, 480 eV, dipole correction) relaxed up to 6 Å on each side of the interface, and the same atoms of each slab alone, for up to three pairs of endings. The values are those of the pair with the highest work of separation less the cost of its two cuts, which is the potential's less what the bare slabs gain in DFT. Band edges are those of the unstrained bulk crystals in HSE06, plus any spin–orbit shift from r²SCAN in VASP, lined up by the atoms' potentials in each slab's middle, and followed to the interface along any field there.", "check_against_measurements": {"summary": "The valence offsets were compared with published measurements on 103 pairs, whatever face was measured, and the conduction offsets on 40, many of them derived from measured gaps. They were 0.91 and 0.93 eV off (root mean square). Half of the valence offsets were within 0.38 eV, but 19 missed by over 1 eV, and the worst by 3.9 eV. Sorted afterwards, those with a face that is said to be made neutral by a partly filled plane, or with a warning of a field, did no better than predicting no change, and those with a gap of over 6 eV were about 1.2 eV off. The work and the dipole are unchecked. About a fifth of the library was added after this comparison: most of its magnets, ordered alloys and semimetals, every crystal of over 24 atoms, and those with Pr, Nd or a noble gas.", "properties": {"valence offset": {"bar": "missed, with a mean error in a change of 0.92 eV, against a bar of 0.35 and 1.76 for predicting no change", "least_change_taken_as_resolved": "0.95 eV"}, "conduction offset": {"bar": "missed, with a mean error in a change of 0.70 eV, against a bar of 0.35 and 1.42 for predicting no change", "least_change_taken_as_resolved": "0.95 eV"}}}, "known_limit": "Where our DFT code holds a lanthanide's 4f shell in the core, it uses pslibrary's PAW files with an added f projector. That projector was set by agreement with VASP, so a repeat in VASP isn't wholly independent. Our DFT code often warns that a k-mesh, which is shifted off Γ, lacks the crystal's symmetry. For 107 bulk crystals with that warning, the HSE06 gaps were within 0.1 eV of VASP's. Its effect on the slabs is untested.", "warnings": ["The 4f electrons of Gd are held in the core, as for a trivalent atom, by pslibrary's PAW files with an added f projector that was set by agreement with VASP.", "Nothing tests how far the two crystals would react in time, or whether this interface could be grown. Other faces, endings or oxygen contents can give very different values."], "caution": "Some of these results are doubtful; see the notes after them.", "substrate": {"formula": "Gd2Sn2O7", "space_group": "Fd-3m", "lattice_lengths_A": [10.43, 10.43, 10.43], "face": "(110)", "cells_in_the_ending": 1, "outer_planes_before_relaxing": "GdSnO₂, O₂ at 0.6 Å, Gd₂Sn₂O₆ at 2.1 Å (the cut goes through a plane of Gd₂Sn₂O₄, and leaves it partly filled, with GdSnO₂)", "on_the_relaxed_bare_face": "each element's outermost atom lies at a depth of 0.0 Å for O, 0.3 Å for Sn and 0.3 Å for Gd", "hse06_gap_eV": 4.56, "r2scan_rvv10_gap_without_spin_orbit_coupling_eV": 3.6, "spin_orbit_coupling_included": true, "bare_ionisation_energy_eV": 7.09, "bare_electron_affinity_eV": 2.53}, "film": {"formula": "AlSb", "space_group": "F-43m", "lattice_lengths_A": [6.165, 6.165, 6.165], "face": "(110)", "cells_in_the_ending": 1, "outer_planes_before_relaxing": "AlSb, AlSb at 2.2 Å", "on_the_relaxed_bare_face": "each element's outermost atom lies at a depth of 0.0 Å for Sb and 0.8 Å for Al", "note": "The lattice lengths are the unstrained crystal's, and the bare levels the strained film's.", "hse06_gap_eV": 1.55, "r2scan_rvv10_gap_without_spin_orbit_coupling_eV": 1.45, "spin_orbit_coupling_included": true, "bare_ionisation_energy_eV": 4.95, "bare_electron_affinity_eV": 3.39}, "fit": "3 cells of AlSb(110) on 1 of Gd₂Sn₂O₇(110), with [1-1-2] along [1-10], in 76.9 Å² and 176 atoms; the film is strained by −2.3% and −2.3% in the plane and +1.7% along its normal", "values": {"valence_offset_eV": 3.05, "conduction_offset_eV": 0.05, "work_of_separation_J_per_m2": 0.81, "shortest_distance_across_A": 1.78, "interface_dipole_eV": 0.91, "alignment": "between types I and II, as the two conduction edges are nearly level"}, "standard_errors": {}, "definitions": {"valence_offset_eV": "The film's valence edge less the substrate's.", "conduction_offset_eV": "The film's conduction edge less the substrate's.", "work_of_separation_J_per_m2": "The energy to part the interface into two relaxed slabs, with the film still strained.", "shortest_distance_across_A": "The shortest distance between an atom of the substrate and one of the film.", "interface_dipole_eV": "How far joining raises the film's levels against the substrate's, from where a common vacuum level puts them."}, "search": ["the learned potential PET-MAD, with D3's dispersion, relaxed 32 placings, and has a work of separation of 0.86 J/m² for this one", "Gd₂Sn₂O₇ ends, before relaxing and in one cell of its face, in GdSnO₂, O₂ at 0.6 Å, Gd₂Sn₂O₆ at 2.1 Å (the cut goes through a plane of Gd₂Sn₂O₄, and leaves it partly filled, with GdSnO₂)", "AlSb ends, before relaxing and in one cell of its face, in AlSb, AlSb at 2.2 Å", "the potential has no spin, and was given Y in place of Gd"], "other_endings": [], "bonding": "shortest distance across 1.78 Å (Al–O, the film's atom first); contacts within 1.17 times their covalent radii and 0.7 Å of both atoms' shortest: Al–O 2.6 per nm² at 1.78–1.85 Å, Sb–O 1.3 per nm² at 2.02 Å, Sb–Gd 1.3 per nm² at 3.13 Å", "structure": {"cell_A": [[7.375, 0.0, 0.0], [0.0, 10.43, 0.0], [0.0, 0.0, 56.0]], "symbols": "O O Gd Sn O O Gd Gd Sn Sn O O O O O O O O O O Gd Gd Sn Sn O O O O Gd Gd Sn Sn O O O O O O O O O O Gd Gd Sn Sn O O O O Gd Gd Sn Sn O O O O O O O O O O Gd Gd Sn Sn O O O O Gd Gd Sn Sn O O O O O O O O O O Gd Gd Sn Sn O O O O Gd Gd Sn Sn O O O O O O O O Gd Sn O O Al Sb Al Sb Al Sb Al Sb Al Sb Al Sb Al Sb Al Sb Al Sb Al Sb Al Sb Al Sb Al Sb Al Sb Al Sb Al Sb Al Sb Al Sb Al Sb Al Sb Al Sb Al Sb Al Sb Al Sb Al Sb Al Sb Al Sb Al Sb Al Sb Al Sb Al Sb Al Sb Al Sb", "substrate_atoms": 110, "positions_from_the_learned_potential_A": [[5.66, 2.61, 6.61], [1.72, 2.61, 6.61], [3.69, 3.91, 6.91], [7.37, 3.71, 6.86], [1.5, 5.18, 7.03], [5.88, 5.18, 7.03], [1.85, 1.31, 8.63], [5.52, 1.32, 8.63], [1.76, 6.42, 8.6], [5.62, 6.42, 8.6], [3.69, 2.79, 8.68], [7.37, 0.16, 8.72], [7.37, 7.39, 8.57], [3.69, 5.89, 8.26], [7.37, 2.98, 8.71], [3.69, 10.33, 8.55], [1.62, 5.19, 10.19], [2.15, 7.84, 10.02], [5.23, 7.84, 10.02], [5.76, 5.19, 10.19], [7.37, 9.18, 10.34], [3.69, 3.81, 10.58], [0.0, 3.9, 10.48], [3.69, 9.18, 10.29], [5.79, 2.62, 10.75], [5.26, 10.4, 10.75], [2.11, 10.4, 10.75], [1.59, 2.62, 10.75], [5.53, 6.52, 12.27], [1.84, 6.52, 12.27], [5.53, 1.3, 12.27], [1.84, 1.3, 12.27], [0.0, 7.82, 12.27], [3.69, 5.21, 12.27], [3.69, 2.21, 12.27], [0.0, 0.4, 12.27], [3.69, 8.22, 12.27], [0.0, 4.82, 12.27], [5.25, 0.0, 13.83], [5.81, 2.61, 13.83], [1.56, 2.61, 13.83], [2.12, 0.0, 13.83], [3.69, 3.91, 14.12], [0.0, 9.13, 14.12], [3.69, 9.13, 14.12], [0.0, 3.91, 14.12], [2.12, 7.82, 14.4], [1.56, 5.21, 14.4], [5.81, 5.21, 14.4], [5.25, 7.82, 14.4], [1.84, 1.3, 15.96], [5.53, 1.3, 15.96], [1.84, 6.52, 15.96], [5.53, 6.52, 15.96], [3.69, 2.61, 15.96], [0.0, 0.0, 15.96], [0.0, 7.43, 15.96], [3.69, 5.61, 15.96], [0.0, 3.0, 15.96], [3.69, 10.03, 15.96], [1.56, 5.21, 17.52], [2.12, 7.82, 17.52], [5.25, 7.82, 17.52], [5.81, 5.21, 17.52], [0.0, 9.13, 17.8], [3.69, 3.91, 17.8], [0.0, 3.91, 17.8], [3.69, 9.13, 17.8], [5.81, 2.61, 18.08], [5.25, 0.0, 18.08], [2.12, 0.0, 18.08], [1.56, 2.61, 18.08], [5.55, 6.55, 19.56], [1.87, 6.56, 19.57], [5.55, 1.29, 19.61], [1.82, 1.28, 19.62], [0.01, 7.82, 19.65], [3.72, 5.25, 19.57], [3.67, 2.21, 19.61], [7.37, 0.37, 19.62], [3.72, 8.24, 19.7], [7.32, 4.82, 19.66], [5.26, 0.0, 21.16], [5.8, 2.62, 21.14], [1.53, 2.58, 21.2], [2.12, 10.4, 21.15], [3.68, 3.8, 21.25], [0.01, 9.19, 21.55], [3.7, 9.19, 21.61], [7.37, 3.9, 21.5], [2.15, 7.86, 21.85], [1.68, 5.19, 21.58], [5.78, 5.19, 21.86], [5.29, 7.91, 21.93], [1.88, 1.26, 23.22], [5.48, 1.3, 23.19], [1.81, 6.4, 23.18], [5.66, 6.53, 23.35], [3.67, 2.8, 23.15], [7.37, 0.17, 23.17], [0.08, 7.4, 23.37], [3.75, 6.0, 23.66], [7.18, 2.98, 23.35], [3.67, 10.3, 23.36], [1.52, 4.85, 24.38], [5.96, 5.59, 25.19], [3.65, 4.06, 24.88], [0.05, 3.6, 25.27], [5.22, 2.35, 25.37], [1.94, 2.3, 25.36], [5.02, 9.83, 48.56], [7.28, 8.82, 49.39], [0.9, 9.51, 47.01], [0.95, 1.72, 46.84], [4.63, 9.54, 44.66], [7.13, 8.7, 44.71], [0.92, 9.52, 42.47], [0.95, 1.73, 42.47], [4.61, 9.52, 40.25], [7.1, 8.68, 40.25], [0.92, 9.52, 38.04], [0.95, 1.73, 38.04], [4.61, 9.52, 35.82], [7.1, 8.68, 35.82], [0.92, 9.52, 33.6], [0.95, 1.73, 33.6], [4.63, 9.56, 31.41], [7.12, 8.67, 31.35], [0.81, 9.37, 28.98], [0.94, 1.57, 29.23], [5.09, 9.51, 27.42], [7.37, 8.82, 26.48], [0.1, 6.35, 48.56], [2.36, 5.34, 49.39], [3.36, 6.03, 47.01], [3.4, 8.68, 46.84], [7.09, 6.06, 44.66], [2.21, 5.22, 44.71], [3.38, 6.05, 42.47], [3.41, 8.68, 42.47], [7.07, 6.05, 40.25], [2.18, 5.2, 40.25], [3.38, 6.05, 38.04], [3.41, 8.68, 38.04], [7.07, 6.05, 35.82], [2.18, 5.2, 35.82], [3.38, 6.05, 33.6], [3.41, 8.68, 33.6], [7.02, 6.04, 31.34], [2.12, 5.15, 31.5], [3.37, 6.02, 29.38], [3.38, 8.66, 29.24], [6.88, 6.2, 26.67], [2.07, 5.27, 27.31], [2.56, 2.87, 48.56], [4.82, 1.86, 49.39], [5.81, 2.56, 47.01], [5.86, 5.2, 46.84], [2.17, 2.59, 44.66], [4.67, 1.74, 44.71], [5.84, 2.57, 42.47], [5.87, 5.2, 42.47], [2.15, 2.57, 40.25], [4.64, 1.73, 40.25], [5.84, 2.57, 38.04], [5.87, 5.2, 38.04], [2.15, 2.57, 35.82], [4.64, 1.73, 35.82], [5.84, 2.57, 33.6], [5.87, 5.2, 33.6], [2.17, 2.53, 31.39], [4.68, 1.77, 31.36], [5.95, 2.69, 29.18], [5.86, 5.3, 29.05], [2.09, 2.57, 27.11], [4.6, 1.65, 27.14]], "relaxed_positions_A": [[5.66, 2.61, 6.61], [1.72, 2.61, 6.61], [3.69, 3.91, 6.91], [7.37, 3.71, 6.86], [1.5, 5.18, 7.03], [5.88, 5.18, 7.03], [1.85, 1.31, 8.63], [5.52, 1.32, 8.63], [1.76, 6.42, 8.6], [5.62, 6.42, 8.6], [3.69, 2.79, 8.68], [7.37, 0.16, 8.72], [7.37, 7.39, 8.57], [3.69, 5.89, 8.26], [7.37, 2.98, 8.71], [3.69, 10.33, 8.55], [1.62, 5.19, 10.19], [2.15, 7.84, 10.02], [5.23, 7.84, 10.02], [5.76, 5.19, 10.19], [7.37, 9.18, 10.34], [3.69, 3.81, 10.58], [0.0, 3.9, 10.48], [3.69, 9.18, 10.29], [5.79, 2.62, 10.75], [5.26, 10.4, 10.75], [2.11, 10.4, 10.75], [1.59, 2.62, 10.75], [5.53, 6.52, 12.27], [1.84, 6.52, 12.27], [5.53, 1.3, 12.27], [1.84, 1.3, 12.27], [0.0, 7.82, 12.27], [3.69, 5.21, 12.27], [3.69, 2.21, 12.27], [0.0, 0.4, 12.27], [3.69, 8.22, 12.27], [0.0, 4.82, 12.27], [5.25, 0.0, 13.83], [5.81, 2.61, 13.83], [1.56, 2.61, 13.83], [2.12, 0.0, 13.83], [3.69, 3.91, 14.12], [0.0, 9.13, 14.12], [3.69, 9.13, 14.12], [0.0, 3.91, 14.12], [2.12, 7.82, 14.4], [1.56, 5.21, 14.4], [5.81, 5.21, 14.4], [5.25, 7.82, 14.4], [1.84, 1.3, 15.96], [5.53, 1.3, 15.96], [1.84, 6.52, 15.96], [5.53, 6.52, 15.96], [3.69, 2.61, 15.96], [0.0, 0.0, 15.96], [0.0, 7.43, 15.96], [3.69, 5.61, 15.96], [0.0, 3.0, 15.96], [3.69, 10.03, 15.96], [1.56, 5.21, 17.52], [2.12, 7.82, 17.52], [5.25, 7.82, 17.52], [5.81, 5.21, 17.52], [0.0, 9.13, 17.8], [3.69, 3.91, 17.8], [0.0, 3.91, 17.8], [3.69, 9.13, 17.8], [5.81, 2.61, 18.08], [5.25, 0.0, 18.08], [2.12, 0.0, 18.08], [1.56, 2.61, 18.08], [5.55, 6.56, 19.63], [1.87, 6.57, 19.62], [5.55, 1.28, 19.62], [1.82, 1.28, 19.63], [0.02, 7.83, 19.66], [3.72, 5.26, 19.58], [3.68, 2.19, 19.62], [7.37, 0.39, 19.61], [3.71, 8.25, 19.7], [7.32, 4.8, 19.67], [5.26, -0.01, 21.17], [5.81, 2.62, 21.15], [1.54, 2.58, 21.21], [2.12, 10.4, 21.16], [3.68, 3.8, 21.3], [0.03, 9.17, 21.59], [3.7, 9.18, 21.62], [7.38, 3.89, 21.52], [2.16, 7.83, 21.84], [1.66, 5.19, 21.61], [5.81, 5.19, 21.88], [5.29, 7.88, 21.91], [1.88, 1.28, 23.3], [5.48, 1.28, 23.25], [1.82, 6.39, 23.21], [5.67, 6.54, 23.37], [3.68, 2.79, 23.19], [7.37, 0.15, 23.23], [0.09, 7.4, 23.36], [3.76, 5.98, 23.63], [7.21, 2.97, 23.36], [3.66, 10.25, 23.38], [1.53, 4.85, 24.4], [5.93, 5.63, 25.23], [3.71, 4.09, 24.96], [0.06, 3.59, 25.3], [5.2, 2.28, 25.41], [1.94, 2.34, 25.43], [5.0, 9.84, 48.62], [7.26, 8.83, 49.46], [0.88, 9.52, 47.07], [0.93, 1.73, 46.91], [4.61, 9.55, 44.72], [7.11, 8.71, 44.78], [0.9, 9.53, 42.54], [0.94, 1.74, 42.54], [4.59, 9.53, 40.32], [7.08, 8.69, 40.32], [0.9, 9.53, 38.1], [0.94, 1.74, 38.1], [4.59, 9.53, 35.89], [7.08, 8.69, 35.89], [0.9, 9.53, 33.67], [0.94, 1.74, 33.67], [4.6, 9.59, 31.48], [7.08, 8.69, 31.42], [0.77, 9.43, 29.07], [0.93, 1.63, 29.28], [4.99, 9.49, 27.46], [7.3, 8.83, 26.55], [0.09, 6.36, 48.62], [2.35, 5.35, 49.46], [3.34, 6.04, 47.07], [3.39, 8.69, 46.91], [7.07, 6.07, 44.72], [2.19, 5.23, 44.78], [3.36, 6.06, 42.54], [3.39, 8.69, 42.54], [7.05, 6.06, 40.32], [2.17, 5.21, 40.32], [3.36, 6.06, 38.1], [3.39, 8.69, 38.1], [7.05, 6.06, 35.89], [2.17, 5.21, 35.89], [3.36, 6.06, 33.67], [3.39, 8.69, 33.67], [7.0, 6.06, 31.41], [2.1, 5.18, 31.56], [3.33, 6.04, 29.44], [3.32, 8.68, 29.32], [6.85, 6.19, 26.72], [2.07, 5.4, 27.29], [2.55, 2.88, 48.62], [4.81, 1.87, 49.46], [5.8, 2.57, 47.07], [5.85, 5.21, 46.91], [2.15, 2.6, 44.72], [4.65, 1.75, 44.78], [5.82, 2.58, 42.54], [5.85, 5.21, 42.54], [2.13, 2.58, 40.32], [4.62, 1.74, 40.32], [5.82, 2.58, 38.1], [5.85, 5.21, 38.1], [2.13, 2.58, 35.89], [4.62, 1.74, 35.89], [5.82, 2.58, 33.67], [5.85, 5.21, 33.67], [2.14, 2.55, 31.46], [4.66, 1.79, 31.42], [5.92, 2.71, 29.26], [5.84, 5.33, 29.11], [2.09, 2.66, 27.18], [4.56, 1.64, 27.22]], "largest_force_eV_per_A": 0.03}, "notes_on_the_results": {"warnings": ["Gd₂Sn₂O₇'s bare levels, and so the dipole, are those of its partly filled plane, and may be far from a real surface's. So may the line-up, where the crystals hardly bond."]}, "run_times": ["structure search with the learned potential PET-MAD and D3 (176 atoms): 511 s on 16 vCPUs (AMD EPYC).", "r²SCAN+rVV10 potentials and edges of a bulk crystal in our DFT code (22 atoms): 8 s on 16 vCPUs (AMD EPYC).", "HSE06 band edges of a bulk crystal in our DFT code (22 atoms): 67 s on 60 vCPUs (AMD EPYC).", "r²SCAN+rVV10 potentials and edges of a bulk crystal in our DFT code (2 atoms): 8 s on 16 vCPUs (AMD EPYC).", "HSE06 band edges of a bulk crystal in our DFT code (2 atoms): 15 s on 16 vCPUs (AMD EPYC).", "r²SCAN+rVV10 relaxation of a slab in our DFT code, 2 runs (110 to 176 atoms): 518 to 4,564 s each on 16 vCPUs (Intel Xeon).", "r²SCAN+rVV10 single point of a slab in our DFT code, 2 runs (110 to 176 atoms): 127 to 1,618 s each on 16 vCPUs (AMD EPYC, Intel Xeon).", "r²SCAN+rVV10 relaxation of a slab in our DFT code (66 atoms): 27 s on 16 vCPUs (Intel Xeon).", "r²SCAN+rVV10 single point of a slab in our DFT code (66 atoms): 62 s on 16 vCPUs (Intel Xeon)."]}